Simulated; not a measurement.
{"property": "how strain changes a point defect's energies", "host": "α-Al2O3", "formula": "Al2O3", "defect": "Ca on a site of Al paired with Si on a site of Al", "symbol": "Ca_Al–Si_Al", "method": "Plane-wave PAW DFT, in a supercell of 190 sites with one k-point away from Γ, Gaussian smearing of 0.01 eV and no symmetry, at 0 K and without vibrations, dispersion or spin–orbit coupling. Each charge starts from its own lowest site, structure and spin, which a search of many sites, rebonded shapes and random moves had found in r²SCAN and HSE06, without strain and with an older build. HSE06 relaxed the atoms to 0.005 eV/Å without strain, and to 0.01 at each strain of the series. DD-r²SCAN and r²SCAN each moved the atoms again, without strain. Each method has its own lattice and elastic constants, and its cutoff's middle is 510 eV in HSE06, 570 eV in DD-r²SCAN and 570 eV in r²SCAN. DD-r²SCAN is a dielectric-dependent global hybrid on r²SCAN, whose 32.2% of exact exchange is the inverse of r²SCAN's optical permittivity. G₀W₀ gives only the slope of the host's gap, on r²SCAN's orbitals and lattice and among 4×4×4 k-points. Each relaxed cell was searched for lower electronic states, with an open shell's net spin held. A strained one starts from the unstrained structure and magnetic order, so another form may come lower under strain. Dipoles come from the stress less the perfect supercell's, averaged over the defect's own symmetry. Charged formation energies have Kumagai and Oba's correction, with r²SCAN's static permittivity and its slope in the strain. Their dipoles take the band edge's own slope, in place of the program's estimated offset.", "known_error": "Against measurements, and as a share of their mean size, HSE06 missed the volumes of 12 dopants in Si, Ge, GaAs and diamond by 20% on average, the pressure shifts of 16 levels in Si, Ge, GaAs and InP by 19%, and the traceless dipoles of 6 defects in Si and diamond by 26%, with every clear sign right. Most of those levels' shifts are largely the band's own. No other host was checked, and so no oxide or nitride.", "definitions": "Strain and stress are positive in tension. The conventional cell's a lies along x and its b in the plane of x and y, and tensors are listed as xx, yy, zz, yz, xz and xy. The elastic dipole is minus the formation energy's slope in the strain, with the atoms' chemical potentials fixed. The relaxation volume is that energy's slope in the pressure, where 1 Å³ is 6.24 meV/GPa. It's the crystal's change of volume at a fixed number of sites. An atom's listed neighbours are only its nearest, and may leave out bonds that are over about a tenth longer. A charged defect's values depend on where its electrons go, and have the Fermi level tied to the valence band's top unless they name the conduction band. Where a strain splits either edge, dipoles and slopes take its mean, while the series takes the highest valence state and the lowest conduction one. Under biaxial strain the crystal is a film on the named plane with a free face, and under uniaxial stress a bar along the named direction with free sides, both by linear elasticity. Slopes are for the printed orientation under each equivalent plane or direction. The series takes at each sign the one that lowers the energy most, as if the defect could turn. Each charge is oriented and turned by itself, so the difference of two charges' printed slopes needn't be a level's. The values hold only for the printed form and its copies under the host's symmetry. Any form on an unlike site or along an unlike bond wasn't strained, though it can lie close in energy and have slopes of the other sign.", "notes": ["By the search it can also take the charge -4 and +2, at which it wasn't strained.", "All the methods share a supercell and k-point that needn't have the host's symmetry. Where an unpaired electron has nearly equal orbitals to choose from, that can pick one or turn the dipole."], "host_crystal": {"space_group": "R-3c", "a_b_c_Å": {"HSE06": [4.753, 4.753, 12.98], "DD-r²SCAN": [4.719, 4.719, 12.89], "r²SCAN": [4.759, 4.759, 12.996]}, "volume_per_atom_Å3": {"HSE06": 8.46, "DD-r²SCAN": 8.29, "r²SCAN": 8.5}, "bulk_modulus_GPa": {"HSE06": 258, "DD-r²SCAN": 277, "r²SCAN": 255}, "elastic_constants_in_HSE06_GPa": {"C11": 500, "C12": 166, "C13": 121, "C14": 21, "C24": -21, "C33": 503, "C44": 150, "C56": 21, "C66": 167}, "band_gap_eV": {"HSE06": 8.17, "DD-r²SCAN": 10.51, "r²SCAN": 7.15}, "gap_under_pressure_meV_per_GPa": {"HSE06": 51.3, "DD-r²SCAN": 50.2, "r²SCAN": 49.6, "G₀W₀": 56.8}, "dipole_to_add_per_unit_charge_for_the_conduction_band_in_HSE06_eV": [17.6, 17.6, 5.3, 0.0, 0.0, 0.0]}, "states": [{"charge": 1, "net_spin_μB": 1, "structure_in_HSE06": {"point_group_within_0.04_Å": "1", "in_words": "One Ca has 3 O at 2.06 to 2.13 Å, 3 O at 2.31 to 2.36 Å, 3 Al at 2.88 to 2.95 Å and 1 Si at 2.91 Å, and lies 0.38 Å from a site of Al, which in the perfect crystal has 6 neighbours at a mean 1.91 Å. One Si has 6 O at 1.80 to 1.84 Å, and lies on a site of Al, which in the perfect crystal has 6 neighbours at a mean 1.91 Å. The host's other largest moves are O by 0.50 Å, O by 0.30 Å and O by 0.30 Å. The largest moments, in μB, are 0.46 on O and 0.39 on O.", "nearest_atoms_Å": ["Si -0.04 0.01 -1.45", "Ca 0.04 -0.01 1.45", "O -0.90 1.30 -2.37", "O -0.73 -1.39 -2.37", "O 1.51 0.10 -2.37", "O -1.49 -0.03 -0.35", "O 0.67 1.28 -0.36", "O 0.73 -1.26 -0.37", "O -1.12 -1.63 1.96", "O -0.92 1.75 1.95", "O 2.10 -0.19 1.97", "Al 2.37 -1.40 0.49", "Al -0.07 2.76 0.58", "Al -2.41 -1.39 0.59", "O 3.86 -1.36 1.83"]}, "Bader_charges_and_volumes_in_HSE06": "Ca +1.55 e and 9.7 Å³; Si +3.30 e and 2.7 Å³; the perfect host's Al +2.59 e and 3.1 Å³; the perfect host's O -1.72 e and 12.0 Å³", "elastic_dipole_eV": {"HSE06": [12.2, 14.1, 18.4, -1.2, -0.8, 2.2], "DD-r²SCAN": [13.1, 15.1, 18.8, -1.3, -0.8, 2.4], "r²SCAN": [12.7, 14.0, 17.5, -0.8, -0.7, 1.8]}, "relaxation_volume_Å3": {"HSE06": 9.3, "DD-r²SCAN": 9.1, "r²SCAN": 9.3}, "relaxation_volume_with_the_Fermi_level_at_the_conduction_band_Å3": {"HSE06": 17.5, "DD-r²SCAN": 17.2, "r²SCAN": 17.2}, "slopes_of_the_formation_energy": {"meV_per_%_of_biaxial_strain": {"(0 0 1)": {"HSE06": -175, "DD-r²SCAN": -191, "r²SCAN": -184}}, "meV_per_%_of_strain_under_uniaxial_stress": {"[1 0 0]": {"HSE06": -51, "DD-r²SCAN": -57, "r²SCAN": -58}, "[0 1 0]": {"HSE06": -40, "DD-r²SCAN": -45, "r²SCAN": -47}, "[1 1 0]": {"HSE06": -92, "DD-r²SCAN": -101, "r²SCAN": -90}}}}, {"charge": 0, "net_spin_μB": 0, "structure_in_HSE06": {"point_group_within_0.1_Å": "3", "in_words": "One Ca has 3 O at 2.06 Å, 3 O at 2.32 Å, 1 Si at 2.87 Å and 3 Al at 2.89 Å, and lies 0.34 Å from a site of Al, which in the perfect crystal has 6 neighbours at a mean 1.91 Å. One Si has 6 O at 1.81 to 1.82 Å, and lies on a site of Al, which in the perfect crystal has 6 neighbours at a mean 1.91 Å. The host's other largest moves are O by 0.34 Å, O by 0.34 Å and O by 0.34 Å.", "nearest_atoms_Å": ["Si 0.00 0.00 -1.44", "Ca 0.00 0.00 1.44", "O -0.69 -1.39 -2.36", "O -0.86 1.30 -2.36", "O 1.55 0.10 -2.36", "O -1.47 -0.04 -0.36", "O 0.70 1.29 -0.36", "O 0.77 -1.25 -0.36", "O -1.10 -1.66 1.97", "O 1.98 -0.12 1.97", "O -0.89 1.78 1.97", "Al -2.38 -1.41 0.60", "Al -0.03 2.77 0.60", "Al 2.41 -1.36 0.60"]}, "Bader_charges_and_volumes_in_HSE06": "Ca +1.53 e and 9.6 Å³; Si +3.30 e and 2.7 Å³", "elastic_dipole_eV": {"HSE06": [16.3, 16.3, 9.5, 0.0, 0.0, 0.0], "DD-r²SCAN": [17.5, 17.5, 9.6, 0.0, 0.0, 0.0], "r²SCAN": [16.4, 16.4, 9.1, 0.0, 0.0, 0.0]}, "relaxation_volume_Å3": {"HSE06": 8.6, "DD-r²SCAN": 8.5, "r²SCAN": 8.6}, "slopes_of_the_formation_energy": {"meV_per_%_of_biaxial_strain": {"(0 0 1)": {"HSE06": -280, "DD-r²SCAN": -304, "r²SCAN": -285}}, "meV_per_%_of_strain_under_uniaxial_stress": {"[1 0 0], [0 1 0], [1 1 0]": {"HSE06": -98, "DD-r²SCAN": -107, "r²SCAN": -101}}}}, {"charge": -2, "net_spin_μB": 0, "structure_in_HSE06": {"point_group_within_0.1_Å": "1", "in_words": "One Si lies between the sites, with 3 O at 1.66 to 1.73 Å and 1 Al at 2.36 Å. One Ca has 6 O at 2.06 to 2.33 Å, 1 Si at 2.82 Å and 4 Al at 2.83 to 2.94 Å, and lies 0.21 Å from a site of Al, which in the perfect crystal has 6 neighbours at a mean 1.91 Å. A site of Al, which in the perfect crystal has 6 neighbours at a mean 1.91 Å, is empty, with 3 O at 1.72 to 1.90 Å and 3 O at 2.09 to 2.16 Å from its middle. The host's other largest moves are O by 0.37 Å, O by 0.32 Å, O by 0.32 Å and O by 0.32 Å.", "nearest_atoms_Å": ["Ca -1.62 0.92 0.54", "Si 0.83 -0.46 0.40", "O 0.37 1.03 -0.19", "O 2.47 -0.56 -0.05", "O -0.07 -1.85 -0.09", "O -2.67 2.55 -0.14", "O -2.43 -0.86 -0.15", "O -0.76 -0.46 -2.34", "O 1.56 -1.78 -2.36", "O 1.59 0.89 -2.42", "O -0.77 2.22 2.16", "O -3.17 0.99 2.18", "O -1.10 -0.52 2.29", "Al 0.72 -0.47 2.76", "Al -1.62 0.90 3.36", "Al -3.99 2.32 1.24", "Al -1.67 -1.90 1.26", "Al 0.84 2.36 1.25"]}, "Bader_charges_and_volumes_in_HSE06": "Si +1.79 e and 7.4 Å³; Ca +1.52 e and 9.5 Å³", "elastic_dipole_eV": {"HSE06": [45.5, 47.2, 15.9, -1.1, 0.0, 1.9], "DD-r²SCAN": [48.0, 49.8, 16.6, -1.3, -0.2, 2.2], "r²SCAN": [45.0, 46.9, 15.0, -1.2, -0.1, 2.0]}, "relaxation_volume_Å3": {"HSE06": 22.1, "DD-r²SCAN": 21.7, "r²SCAN": 21.9}, "relaxation_volume_with_the_Fermi_level_at_the_conduction_band_Å3": {"HSE06": 5.7, "DD-r²SCAN": 5.6, "r²SCAN": 6.0}, "slopes_of_the_formation_energy": {"meV_per_%_of_biaxial_strain": {"(0 0 1)": {"HSE06": -850, "DD-r²SCAN": -898, "r²SCAN": -848}}, "meV_per_%_of_strain_under_uniaxial_stress": {"[1 0 0]": {"HSE06": -289, "DD-r²SCAN": -308, "r²SCAN": -289}, "[0 1 0]": {"HSE06": -281, "DD-r²SCAN": -297, "r²SCAN": -281}, "[1 1 0]": {"HSE06": -324, "DD-r²SCAN": -346, "r²SCAN": -327}}}}], "levels": [{"transition": "(+1/0)", "above_the_valence_band_eV": {"HSE06": 0.71, "DD-r²SCAN": 1.65, "r²SCAN": 0.12}, "growth_of_its_distance_from_the_valence_band_meV_per_GPa": {"HSE06": -4, "DD-r²SCAN": -4, "r²SCAN": -4}, "growth_of_its_distance_from_the_conduction_band_meV_per_GPa": {"HSE06": 56, "DD-r²SCAN": 54, "r²SCAN": 54}}, {"transition": "(0/-2)", "notes": ["These charges' lowest forms are different centres, on unlike sites, along unlike axes or with their parts exchanged. So this level and its shifts hold only if the defect can move from one to the other."], "above_the_valence_band_eV": {"HSE06": 7.37, "DD-r²SCAN": 8.73, "r²SCAN": 6.55}, "growth_of_its_distance_from_the_valence_band_meV_per_GPa": {"HSE06": 42, "DD-r²SCAN": 41, "r²SCAN": 41}, "growth_of_its_distance_from_the_conduction_band_meV_per_GPa": {"HSE06": 9, "DD-r²SCAN": 9, "r²SCAN": 8}}], "agreement_of_the_methods": "Each of the defect's volumes and slopes has 3 methods. Of the 19 that aren't close to zero, they agree on every sign, and their range is a median 6% of the largest size. They agree on the order of the charges' volumes.", "series_in_HSE06": {"hydrostatic_pressure": {"volume_change_%": [-1.5, 0.0, 1.5], "pressure_GPa": [3.99, 0.0, -3.74], "band_gap_eV": [8.369, 8.17, 7.973], "charge_+1": {"change_in_formation_energy_meV": [225, 0, -224], "the_same_at_the_conduction_band_meV": [424, 0, -421], "mean_distance_from_Ca_to_its_3_nearest_O_Å": [2.07, 2.083, 2.096], "mean_distance_from_Si_to_its_6_nearest_O_Å": [1.807, 1.815, 1.822]}, "charge_0": {"change_in_formation_energy_meV": [210, 0, -207], "mean_distance_from_Ca_to_its_3_nearest_O_Å": [2.046, 2.057, 2.068], "mean_distance_from_Si_to_its_6_nearest_O_Å": [1.808, 1.815, 1.822]}, "charge_-2": {"change_in_formation_energy_meV": [531, 0, -528], "mean_distance_from_Si_to_its_3_nearest_O_Å": [1.693, 1.698, 1.703], "mean_distance_from_Ca_to_its_5_nearest_O_Å": [2.141, 2.152, 2.163]}, "(+1/0)_above_the_valence_band_eV": [0.694, 0.709, 0.726], "(0/-2)_between_different_centres_above_the_valence_band_eV": [7.526, 7.365, 7.205]}, "biaxial_strain_on_(0 0 1)": {"strain_%": [-2.0, -1.0, 0.0, 1.0, 2.0], "stress_GPa": [-13.01, -6.29, 0.0, 5.88, 11.37], "volume_change_per_unit_strain": 1.52, "band_gap_eV": [8.594, 8.408, 8.17, 7.843, 7.519], "rise_of_the_valence_top_beyond_its_mean_slope_meV": [222, 88, 0, -2, -6], "charge_+1": {"change_in_formation_energy_meV": [570, 262, 0, -176, -356], "the_same_at_the_conduction_band_meV": [994, 500, 0, -503, -1007], "mean_distance_from_Ca_to_its_3_nearest_O_Å": [2.055, 2.069, 2.083, 2.098, 2.114], "mean_distance_from_Si_to_its_6_nearest_O_Å": [1.797, 1.806, 1.815, 1.824, 1.832]}, "charge_0": {"change_in_formation_energy_meV": [568, 282, 0, -278, -551], "mean_distance_from_Ca_to_its_3_nearest_O_Å": [2.031, 2.044, 2.057, 2.071, 2.085], "mean_distance_from_Si_to_its_6_nearest_O_Å": [1.798, 1.806, 1.815, 1.824, 1.833]}, "charge_-2": {"change_in_formation_energy_meV": [1213, 661, 0, -848, -1702], "mean_distance_from_Si_to_its_3_nearest_O_Å": [1.681, 1.69, 1.698, 1.706, 1.713], "mean_distance_from_Ca_to_its_5_nearest_O_Å": [2.12, 2.136, 2.152, 2.169, 2.188]}, "(+1/0)_above_the_valence_band_eV": [0.706, 0.729, 0.709, 0.607, 0.514], "(0/-2)_between_different_centres_above_the_valence_band_eV": [7.688, 7.555, 7.365, 7.08, 6.79]}, "uniaxial_stress_along_[1 0 0]_unless_another_is_named": {"strain_%": [-1.0, 0.0, 1.0], "stress_GPa": [-4.3, 0.0, 4.23], "volume_change_per_unit_strain": 0.53, "band_gap_eV": [8.242, 8.17, 8.053], "rise_of_the_valence_top_beyond_its_mean_slope_meV": [40, 0, 0], "charge_+1": {"direction": ["[0 1 0]", null, "[1 1 0]"], "change_in_formation_energy_meV": [77, 0, -95], "the_same_at_the_conduction_band_meV": [149, 0, -212], "mean_distance_from_Ca_to_its_3_nearest_O_Å": [2.079, 2.083, 2.088], "mean_distance_from_Si_to_its_6_nearest_O_Å": [1.812, 1.815, 1.818]}, "charge_0": {"change_in_formation_energy_meV": [96, 0, -100], "mean_distance_from_Ca_to_its_3_nearest_O_Å": [2.053, 2.057, 2.062], "mean_distance_from_Si_to_its_6_nearest_O_Å": [1.812, 1.815, 1.818]}, "charge_-2": {"direction": ["[0 1 0]", null, "[1 1 0]"], "change_in_formation_energy_meV": [192, 0, -327], "mean_distance_from_Si_to_its_3_nearest_O_Å": [1.696, 1.698, 1.703], "mean_distance_from_Ca_to_its_5_nearest_O_Å": [2.148, 2.152, 2.16]}, "(+1/0)_above_the_valence_band_eV": [0.728, 0.709, 0.703], "(0/-2)_between_different_centres_above_the_valence_band_eV": [7.413, 7.365, 7.252]}}, "run_times": ["HSE06 relaxation and search for lower states of the perfect supercell, in the DFT code (190 atoms): 35 s on one H200.", "HSE06 relaxation and search for lower states, in the DFT code, 3 runs (190 atoms): 26 to 35 s each on one H100.", "HSE06 relaxations and searches for lower states under strain of the perfect supercell, in the DFT code (190 atoms): 43 s on one H100.", "HSE06 relaxations and searches for lower states under strain of the perfect supercell, in the DFT code, 4 runs (190 atoms): 38 to 74 s each on one H200.", "HSE06 relaxations and searches for lower states under strain, in the DFT code, 3 runs (190 atoms): 146 to 192 s each on one H100.", "DD-r²SCAN relaxation and search for lower states of the perfect supercell, in the DFT code (190 atoms): 36 s on one H200.", "DD-r²SCAN relaxation and search for lower states, in the DFT code, 3 runs (190 atoms): 39 to 55 s each on one H100.", "r²SCAN relaxation and search for lower states of the perfect supercell, in the DFT code (190 atoms): 118 s on 8 vCPUs (AMD EPYC).", "r²SCAN relaxation and search for lower states, in the DFT code, 3 runs (190 atoms): 124 to 338 s each on 8 vCPUs (AMD EPYC 9755)."]}